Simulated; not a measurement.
{"formula": "Na5InGe2", "space_group": "P2_1/m", "property": "orbital make-up of the electronic states", "method": {"name": "r²SCAN, with Löwdin's projections of the states", "program": "our DFT code", "known_error": "In our tests on 61 crystals, our DFT code and VASP agreed within 0.05 eV on a centre and 1 point on a share nine times in ten, but another choice of orbitals often changes a share by 10 to 60% of itself, and typically moves a centre by 0.1 eV, or by 0.3 for an early metal's d and 0.7 for a metal's p."}, "notes": ["Our DFT code projects the states on free atoms' orbitals, made orthogonal by Löwdin's method, and our own script averages over energy, so counts and shares are approximate.", "A shell's centre is the mean energy of the middle 80% of its filled states, over all its element's atoms, and its marks are the means around their 10% and 90% points. Its count includes its share of the bonds, so a formally empty shell has one too.", "Energies are from the valence-band top, and states are counted down to −17 eV. A shell may have gaps between its marks, so its centre is a mean and needn't be a level. Weight in a distant band can pull a mark far out, and the centre too.", "The shares of the highest filled and the lowest empty state are means over any states that are degenerate with them. Those within 0.3 eV can differ, since a flatter band nearby can outweigh that state.", "The rest of the states lies in shells that aren't named, such as most elements' outer s, or in no orbital, as between the atoms. At the lowest empty state it is so large that the named shells are a poor description. Most metals' empty p shells aren't projected on, so their neighbours' counts and shares take in part of that weight.", "These states are calculated without spin–orbit coupling, which would split In 5p."], "caution": "The crystal's structure or ground state is in some doubt; see the notes after the results.", "values": {"filled_shells": {"In 5s": {"electrons_per_atom": 1.2, "centre_eV": -5.71, "lower_mark_eV": -8.4, "upper_mark_eV": -3.8}, "In 5p": {"electrons_per_atom": 2.2, "centre_eV": -2.52, "lower_mark_eV": -7.8, "upper_mark_eV": -0.8}, "Ge 4s": {"electrons_per_atom": 1.6, "centre_eV": -7.57, "lower_mark_eV": -8.4, "upper_mark_eV": -3.8}, "Ge 4p": {"electrons_per_atom": 3.6, "centre_eV": -1.21, "lower_mark_eV": -3.4, "upper_mark_eV": -0.3}}, "shares_within_0.3_eV_of_the_valence_band_top_percent": {"Ge 4p": 88, "In 5p": 3, "the rest": 9}, "shares_within_0.3_eV_of_the_conduction_band_bottom_percent": {"In 5p": 36, "Ge 4p": 36, "Ge 4s": 3, "the rest": 25}, "shares_of_the_highest_filled_state_percent": {"Ge 4p": 93, "In 5p": 1, "the rest": 6}, "shares_of_the_lowest_empty_state_percent": {"Ge 4s": 29, "Ge 4p": 20, "In 5p": 1, "the rest": 51}}, "structure": {"cell": {"a": 5.783, "b": 9.323, "c": 8.316, "beta": 96.49}, "sites": [["Na", "2e", 0.0774, 0.25, 0.4853], ["Na", "4f", 0.1711, 0.5689, 0.8751], ["Na", "4f", 0.4029, 0.5747, 0.3139], ["In", "2e", 0.318, 0.25, 0.0874], ["Ge", "2e", 0.0345, 0.25, 0.8347], ["Ge", "2e", 0.556, 0.25, 0.3624]], "relaxed_in": "r²SCAN", "starting_structure": "a guess, made by putting other elements into another crystal's structure, and relaxing or resizing it with learned potentials"}, "ground_state": {"method": "r²SCAN", "program": "our DFT code", "energy_above_hull_meV_per_atom": 0, "magnetic_order": "none"}, "notes_on_the_results": {"notes": ["The remaining notes are on the crystal's structure and ground state.", "In r²SCAN, a gap as narrow as this crystal's is often half the real one, or less."]}, "run_times": {"this_property": ["Our DFT code, r²SCAN single point with density of states (16 atoms, 80 k-points, 420-point k-mesh for the density of states): 62 s on 16 vCPUs (Intel Xeon)."]}}